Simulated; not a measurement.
{"subject": "Segregation of Mg to the Σ9 (221)[1-10] symmetric tilt boundary of Mo (bcc)", "series": ["Guests at the Σ9 (221)[1-10] symmetric tilt boundary of Mo (bcc), in which the guest changes", "Mg at the grain boundaries of Mo (bcc), in which the boundary changes", "Mg at the Σ9 (221)[1-10] symmetric tilt boundary of bcc metals, in which the host changes"], "method": "Plane-wave PAW r²SCAN, at a cutoff of 450 eV, with no spin–orbit coupling, zero-point energy or entropy. The periodic cell has 144 sites and one guest for every 0.89 nm² of the boundary, 9.5 Å from its images. Its size is fixed, and its second boundary, whose atoms are held, is 12.9 Å away. The learned potential PET-MAD proposed forms at the boundary from 30 starts. r²SCAN relaxed 6 of those forms, mostly the likeliest to be lowest. The perfect crystal, in a cell of 128 sites, was searched likewise. The starts had the guest both on sites and in holes, and an atom that it replaces goes to the perfect crystal. A guest beside a vacancy wasn't tried, and a large one may lie lower there. Relaxations ran to 0.015 eV/Å, looser than the program's default, on 4 k-points with a Gaussian smearing of 0.25 eV. Each energy is a single point on 26 k-points, at a smearing of 0.15 eV, with a search for lower electronic states, extrapolated to no smearing. In those the program solves a few k-points and interpolates to the rest, which isn't its default, and the search's trials take a coarser mesh. The other cells' meshes are about as dense. The other methods are such single points on r²SCAN's lowest structures, scaled to their own volume of Mo: PBEsol (300 eV, lengths × 0.9932) and RPBE (300 eV, lengths × 1.008). Neighbours are an element's atoms up to 1.25 times as far as its nearest. A segregation energy is a form's energy less that of the guest's lowest form in the perfect crystal, so a negative one means that the boundary binds it. Whether the guest would dissolve or precipitate isn't tested.", "known_errors": "In our tests on 14 cases in metals, twice the area moved the lowest segregation energy by 0.04 eV on average (6% of the mean size, and at most 0.20 eV), and the change in the work of separation by 0.05 eV on average (5% of the mean size, and at most 0.39 eV). Harder searches on other potentials found a form over 0.05 eV lower, in the bulk or at the boundary, in none of 40 random cases, and on the faces in 1 of 40.", "lab_check": "This sort missed its lab check, of segregation energies in metals. Differences between guests' enthalpies in one metal were off by 0.43 eV, or 139% of their measured size. The median of three of our higher-energy boundaries stood for a polycrystal. Ours is the lowest site's energy at 0 K, while a measurement is made hot, and averages over many sites.", "clean_boundary": {"method": "r²SCAN", "crystal": "bcc", "sigma": 9, "disorientation_deg": 38.94, "energy_J_m2": 2.258, "excess_volume_A": 0.25, "work_of_separation_J_m2": 4.32, "roomiest_hole_radius_A": 2.11, "roomiest_hole_radius_in_the_bulk_A": 1.76, "repeat_in_coincidence_cells": 1, "found_by": "A search of 2,427 trials on interatomic potentials, ranked by the learned PET-MAD, varied the grains' slide, the boundary's number of atoms and its repeat, at the crystal's composition. r²SCAN relaxed the lowest candidates, and this is the lowest of those that ended soundly, or the simplest that ties with it. Another form lies within 3% of its energy."}, "in_the_perfect_crystal": [{"form": "in place of Mo", "r²SCAN": {"site_without_the_guest": {"neighbours": "14 Mo at a mean 2.91 Å", "Voronoi_volume_A3": 15.6}, "guest_to_neighbours_A": {"Mo": [2.78, 2.78, 2.78, 2.78, 2.78, 2.78, 2.78, 2.78, 3.12, 3.12, 3.12, 3.12, 3.12, 3.12]}, "guest_Voronoi_volume_A3": 16.1, "largest_move_of_the_host_A": 0.05, "guest_Bader_charge_e": 1.56}}], "at_the_boundary": [{"form": "in place of Mo, 1.0 Å from the plane (the roomiest site)", "such_places_per_nm2": 3.36, "r²SCAN": {"site_without_the_guest": {"neighbours": "13 Mo at a mean 3.01 Å", "Voronoi_volume_A3": 18.6}, "guest_off_that_site_A": 0.36, "guest_to_neighbours_A": {"Mo": [2.81, 2.81, 2.92, 2.92, 2.93, 2.93, 3.05, 3.16, 3.23, 3.28, 3.32, 3.38, 3.39]}, "guest_Voronoi_volume_A3": 19.7, "largest_move_of_the_host_A": 0.12, "guest_Bader_charge_e": 1.57, "segregation_energy_eV": -0.93}}, {"form": "in place of Mo, 2.3 Å from the plane", "such_places_per_nm2": 3.36, "r²SCAN": {"site_without_the_guest": {"neighbours": "13 Mo at a mean 2.91 Å", "Voronoi_volume_A3": 16.4}, "guest_to_neighbours_A": {"Mo": [2.77, 2.78, 2.78, 2.82, 2.84, 2.84, 2.86, 2.86, 2.87, 3.11, 3.19, 3.2, 3.2, 3.25]}, "guest_Voronoi_volume_A3": 16.9, "largest_move_of_the_host_A": 0.08, "guest_Bader_charge_e": 1.56, "segregation_energy_eV": -0.45}}, {"form": "in place of Mo, 2.7 Å from the plane", "such_places_per_nm2": 3.36, "r²SCAN": {"site_without_the_guest": {"neighbours": "13 Mo at a mean 2.90 Å", "Voronoi_volume_A3": 16.6}, "guest_to_neighbours_A": {"Mo": [2.77, 2.77, 2.79, 2.8, 2.83, 2.84, 2.9, 2.94, 2.94, 2.99, 3.18, 3.23, 3.23]}, "guest_Voronoi_volume_A3": 17.4, "largest_move_of_the_host_A": 0.46, "guest_Bader_charge_e": 1.56, "segregation_energy_eV": -0.28}}, {"form": "in place of Mo, 1.1 Å from the plane", "such_places_per_nm2": 3.36, "r²SCAN": {"site_without_the_guest": {"neighbours": "12 Mo at a mean 2.92 Å", "Voronoi_volume_A3": 17.2}, "guest_to_neighbours_A": {"Mo": [2.78, 2.78, 2.84, 2.85, 2.85, 2.88, 2.88, 2.93, 2.96, 3.24, 3.24, 3.26, 3.26, 3.34]}, "guest_Voronoi_volume_A3": 17.8, "largest_move_of_the_host_A": 0.09, "guest_Bader_charge_e": 1.56, "segregation_energy_eV": -0.21}}, {"form": "in place of Mo, 0.5 Å from the plane (the tightest site)", "such_places_per_nm2": 3.36, "r²SCAN": {"site_without_the_guest": {"neighbours": "10 Mo at a mean 2.74 Å", "Voronoi_volume_A3": 14.9}, "guest_to_neighbours_A": {"Mo": [2.48, 2.52, 2.61, 2.76, 2.76, 2.79, 2.89, 2.89, 2.91, 2.91, 3.05]}, "guest_Voronoi_volume_A3": 15.3, "largest_move_of_the_host_A": 0.11, "guest_Bader_charge_e": 1.51, "segregation_energy_eV": -0.16}}, {"form": "in place of Mo, 0.8 Å from the plane", "such_places_per_nm2": 3.36, "r²SCAN": {"site_without_the_guest": {"neighbours": "11 Mo at a mean 2.83 Å", "Voronoi_volume_A3": 16.2}, "guest_to_neighbours_A": {"Mo": [2.6, 2.63, 2.7, 2.84, 2.84, 2.84, 2.93, 2.99, 2.99, 3.06, 3.06]}, "guest_Voronoi_volume_A3": 17.1, "largest_move_of_the_host_A": 0.11, "guest_Bader_charge_e": 1.52, "segregation_energy_eV": -0.12}}], "lowest_form": {"segregation_energy_eV": {"r²SCAN": -0.93, "PBEsol": -0.87, "RPBE": -0.91}, "agreement": "The methods agree on the sign. In r²SCAN, PBEsol and RPBE the boundary binds the guest. They span 0.06 eV, or 6% of the largest."}, "cohesion": {"method": "The cell is parted at the weakest cut that was found for the clean boundary (others may be as weak) by 13 Å of vacuum, with a dipole correction, and relaxed. The change in the work of separation is the guest's energy on the faces less that in its lowest form at the boundary (Rice and Wang's measure), so a positive one strengthens it and a negative one embrittles it. This is ideal brittle parting, with no plasticity, and it matters only as far as the guest gathers there. r²SCAN relaxed 2 of the potential's forms on the faces. Some places that would also draw an added Mo atom out of the perfect crystal aren't counted for an added guest.", "lab_check": "This sort passed its lab check, of the sign of a guest's effect on cohesion in metals. Most of those measurements are loose, and the size of the change is unchecked.", "with_the_guest_in_its_lowest_form_on_or_just_under_either_face": {"form": "in place of Mo, 0.4 Å beyond the outermost plane of a face", "r²SCAN": {"site_without_the_guest": {"neighbours": "6 Mo at a mean 2.74 Å"}, "guest_off_that_site_A": 0.39, "guest_to_neighbours_A": {"Mo": [2.84, 2.9, 2.96, 2.96, 3.16, 3.16, 3.22]}, "largest_move_of_the_host_A": 0.15, "guest_Bader_charge_e": 1.3, "change_in_work_function_eV": -0.08, "segregation_energy_eV": -2.08}, "change_in_work_of_separation_eV_per_guest": {"r²SCAN": -1.14, "PBEsol": -1.32, "RPBE": -1.0}, "at_this_coverage": {"r²SCAN": {"J_m2": -0.2, "percent_of_the_clean_work": -4.7}}, "agreement": "The methods agree on the sign. In r²SCAN, PBEsol and RPBE it lowers the work of separation of the boundary. They span 0.32 eV, or 24% of the largest."}, "with_the_guest_left_where_that_cut_finds_it": {"form": "in place of Mo, 0.4 Å beneath the outermost plane of a face, though open to the vacuum", "r²SCAN": {"site_without_the_guest": {"neighbours": "10 Mo at a mean 2.84 Å"}, "guest_off_that_site_A": 0.53, "guest_to_neighbours_A": {"Mo": [2.86, 2.86, 2.89, 2.89, 3.05, 3.05, 3.08, 3.09, 3.44, 3.44]}, "largest_move_of_the_host_A": 0.12, "guest_Bader_charge_e": 1.43, "change_in_work_function_eV": -0.02, "segregation_energy_eV": -1.44}, "change_in_work_of_separation_eV_per_guest": {"r²SCAN": -0.51, "PBEsol": -0.62, "RPBE": -0.46}, "at_this_coverage": {"r²SCAN": {"J_m2": -0.09, "percent_of_the_clean_work": -2.1}}, "agreement": "The methods agree on the sign. In r²SCAN, PBEsol and RPBE it lowers the work of this parting, which isn't the easiest. They span 0.16 eV, or 26% of the largest."}}, "structure": {"about": "The lowest form at the boundary, relaxed in r²SCAN, in Å, from the guest outwards. The boundary is normal to z.", "cell": [[6.684, 6.684, 0.0], [-6.684, 6.684, 0.0], [0.0, 0.0, 25.712]], "atoms": "Mg 0.00 0.00 0.00; Mo 2.31 -1.60 -0.07; Mo -2.31 -1.60 -0.07; Mo -2.27 1.38 1.21; Mo 2.27 1.37 1.22; Mo 2.27 1.22 -1.40; Mo -2.27 1.22 -1.40; Mo 0.00 -3.05 -0.07; Mo 0.00 -2.22 2.24; Mo 0.00 2.70 -1.77; Mo 0.00 0.71 3.20; Mo 0.00 2.86 1.68; Mo 0.00 0.53 -3.34; Mo 0.00 -2.39 -2.41; Mo -2.22 -0.79 2.65; Mo 2.22 -0.79 2.65; Mo 2.23 -0.96 -2.81; Mo -2.23 -0.96 -2.82; Mo 2.20 3.62 -0.08; Mo -2.20 3.62 -0.09; Mo 4.47 -0.04 0.39; Mo -4.47 -0.04 0.39; Mo -2.23 -3.79 1.67; Mo 2.23 -3.79 1.67; Mo 2.24 2.17 3.77; Mo -2.24 2.17 3.77; Mo 2.23 -4.00 -1.75; Mo -2.23 -4.00 -1.75; Mo -2.23 2.00 -3.88; Mo 2.24 2.00 -3.88; Mo 0.00 -1.52 4.79; Mo 0.00 5.15 -0.06; Mo 0.00 -1.71 -4.93; Mo -2.23 4.30 -2.41; Mo 2.23 4.30 -2.41; Mo 0.00 -5.32 1.19; Mo 2.21 4.45 2.24; Mo -2.21 4.45 2.24; Mo -4.47 0.70 3.21; Mo 4.47 0.70 3.21; Mo -4.46 0.52 -3.33; Mo 4.46 0.52 -3.33; Mo 0.00 3.48 -4.40; Mo 0.00 3.68 4.28; Mo 0.00 -5.48 -1.39; Mo 2.23 -3.01 4.27; Mo -2.24 -3.01 4.27; Mo 2.23 -0.03 5.32; Mo -2.23 -0.03 5.32; Mo 0.00 -4.50 3.75; Mo 2.23 -3.20 -4.40; Mo -2.23 -3.20 -4.40; Mo 2.23 -0.24 -5.45; Mo -2.23 -0.24 -5.46; Mo 0.00 1.45 5.83; Mo 0.00 -4.68 -3.88; Mo 0.00 1.26 -5.96; Mo 0.00 5.73 -2.83; Mo 0.00 5.90 2.66; Mo 4.45 -1.52 4.79; Mo -4.46 -1.52 4.79; Mo -4.46 -1.71 -4.93; Mo 4.46 -1.71 -4.93; Mo -2.23 2.94 6.37; Mo 2.23 2.94 6.37; Mo 0.00 -3.73 6.37; Mo -2.23 2.74 -6.50; Mo 2.23 2.74 -6.50; Mo 0.00 -0.76 7.41; Mo 4.46 1.45 5.84; Mo -4.46 1.45 5.84; Mo -4.46 1.26 -5.97; Mo 4.46 1.26 -5.97; Mo 2.23 -2.25 6.90; Mo -2.23 -2.25 6.90; Mo 0.00 -3.94 -6.50; Mo 0.00 -0.97 -7.55; Mo -2.23 -2.45 -7.03; Mo 2.23 -2.45 -7.03; Mo 0.00 4.43 6.89; Mo 0.00 4.23 -7.03; Mo 2.23 0.72 7.92; Mo -2.23 0.72 7.92; Mo 2.23 0.51 -8.08; Mo -2.23 0.51 -8.08; Mo 0.00 6.45 -5.46; Mo 0.00 6.65 5.33; Mo 4.45 -0.76 7.41; Mo -4.45 -0.76 7.41; Mo 0.00 2.22 8.48; Mo -4.46 -0.97 -7.55; Mo 4.46 -0.97 -7.55; Mo 0.00 2.00 -8.59; Mo 0.00 -2.98 8.98; Mo 0.00 -3.18 -9.10; Mo -4.46 2.22 8.47; Mo 4.46 2.22 8.47; Mo -4.46 2.00 -8.59; Mo 4.46 2.00 -8.59; Mo 2.23 -1.50 9.55; Mo -2.23 -1.50 9.55; Mo 0.00 -5.97 7.93; Mo 2.23 3.70 8.98; Mo -2.23 3.70 8.98; Mo 2.23 3.50 -9.10; Mo -2.23 3.50 -9.10; Mo 0.00 -0.02 10.03; Mo -2.23 -1.71 -9.66; Mo 2.23 -1.71 -9.66; Mo 0.00 -6.17 -8.08; Mo 0.00 -0.23 -10.22; Mo -2.23 1.42 10.44; Mo 2.23 1.42 10.44; Mo 0.00 4.97 -9.66; Mo 0.00 5.18 9.55; Mo -2.23 1.21 -10.63; Mo 2.23 1.21 -10.63; Mo 4.45 -0.02 10.03; Mo -4.46 -0.02 10.03; Mo -4.45 -0.23 -10.22; Mo 4.46 -0.23 -10.22; Mo 0.00 2.78 -11.19; Mo 0.00 3.03 11.16; Mo 0.00 -2.18 11.46; Mo 0.00 -5.27 10.44; Mo 0.00 -2.40 -11.68; Mo -2.23 -3.65 11.16; Mo 2.23 -3.65 11.16; Mo 0.00 -5.47 -10.63; Mo -2.23 -3.91 -11.19; Mo 2.23 -3.91 -11.19; Mo -4.46 -2.18 11.46; Mo 4.46 -2.18 11.46; Mo -2.23 4.28 -11.68; Mo 2.23 4.28 -11.68; Mo -2.23 -0.99 -12.49; Mo 2.23 -0.99 -12.49; Mo 0.00 0.52 12.80; Mo -2.23 2.03 12.77; Mo 2.23 2.03 12.77; Mo -4.46 0.52 12.80; Mo 4.46 0.52 12.80; Mo 0.00 -4.65 12.77; Mo 0.00 5.69 -12.49"}, "run_times": ["relaxations with the learned potential PET-MAD, which propose the guest's sites, 3 runs (128 to 144 atoms): 69 to 146 s each on 16 vCPUs (AMD EPYC, Intel Xeon).", "r²SCAN relaxation, 13 runs (128 to 144 atoms): 177 to 1,691 s each on 8 vCPUs (AMD EPYC, Intel Xeon).", "r²SCAN single point, with a search for lower electronic states, in the DFT code, 8 runs (128 to 144 atoms): 340 to 2,045 s each on 16 vCPUs (AMD EPYC, Intel Xeon).", "r²SCAN single point, with a search for lower electronic states, in the DFT code, 3 runs (128 to 144 atoms): 39 to 84 s each on one H100.", "PBEsol stresses of the perfect crystal, for its lattice, in the DFT code (1 atoms): 5 s on 16 vCPUs (AMD EPYC).", "PBEsol single point, with a search for lower electronic states, in the DFT code, 4 runs (128 to 144 atoms): 22 to 28 s each on one H100.", "PBEsol single point, with a search for lower electronic states, in the DFT code (128 atoms): 144 s on 16 vCPUs (AMD EPYC).", "RPBE stresses of the perfect crystal, for its lattice, in the DFT code (1 atoms): 4 s on 16 vCPUs (AMD EPYC).", "RPBE single point, with a search for lower electronic states, in the DFT code, 3 runs (128 to 144 atoms): 20 to 29 s each on one H200.", "RPBE single point, with a search for lower electronic states, in the DFT code (128 atoms): 100 s on 16 vCPUs (AMD EPYC).", "PBEsol single point, with a search for lower electronic states, in the DFT code, 2 runs (144 atoms): 23 to 28 s each on one H200.", "RPBE single point, with a search for lower electronic states, in the DFT code, 3 runs (144 atoms): 23 to 36 s each on one H100.", "r²SCAN relaxation, in which at least one calculation stopped for want of memory: 480 s on 8 vCPUs (AMD EPYC).", "r²SCAN relaxation (144 atoms): 19 s on one H200.", "r²SCAN relaxation, 3 runs (144 atoms): 18 to 27 s each on one H100.", "r²SCAN single point, with a search for lower electronic states, in the DFT code (144 atoms): 61 s on one H200."]}